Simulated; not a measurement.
{"series": "Wet etching by F⁻, with 3 further water molecules: Si–NH₂, with NH₂ or NHSiH₃ on the centre", "what_changes": "the number of NHSiH₃ groups on the centre", "about": "These values are gathered from the members' own records, and the series may have further members that aren't given here. A pair of members is compared in the methods that have both. The methods disagree on it if two put it in opposite orders, each by more than any stated margin, and it's otherwise too close to tell if one is within that margin. Signs are counted likewise. A percentage is null where the mean size is within the margin. Agreement between methods doesn't show that they're right.", "quantities": [{"quantity": "the free-energy barrier at 25 °C, in kJ/mol, as the largest rise from the separate reactants, their complex or an intermediate", "methods_and_checks": ["Each cluster is a free molecule, whose name gives the bond that breaks after a dash, or as atoms 1 and 2 of its SMILES, and one step's rate isn't a film's etch rate. The functionals' values are def2-TZVPD single points by PySCF 2.15.1, in SMD water unless another continuum is named, on B3LYP-D4's structures, which a learned potential proposed, and with B3LYP-D4's vibrations. Any CCSD(T) is Psi4 1.11's DLPNO, with MP2's correction to the basis limit and ωB97M-V's solvation. The separate reactants are the cluster alone, and the etchant with its waters, each at 1 mol/L but for water, which is pure. Every method's barrier is along the path whose top is the lowest found by ωB97M-V, though it may start from a minimum beside that path, and every method's highest free energy is on that same path, which needn't be the lowest by the other methods. These calculations missed their check against measurements. ωB97M-V's barriers are 13 kJ/mol (17%) off on average for molecules in water, and order 49 of 53 clearly different pairs rightly, but its differences are about as far off as the measured ones are large. Against films' etch rates it's 27 kJ/mol (30%) off for Si, Ge and their compounds, and 44 (54%) too low for metals' oxides. It orders only 24 of 35 clear pairs of films rightly, and wrongly makes nitride faster than silica in dilute HF, and Ge slower than Si in H₂O₂."], "members": [{"member": "Si(NH₂)₃–NH₂", "note": "Associative.", "ωB97M-V": 74.1, "PBE0-D3(BJ)": 75.1, "r²SCAN-D4": 67.3, "LC-ωPBE-D3(BJ)": 80.7, "CCSD(T)": 80.3, "ωB97M-V in C-PCM": 76.2}, {"member": "Si(NHSiH₃)(NH₂)₂–NH₂", "note": "Associative.", "ωB97M-V": 69.9, "PBE0-D3(BJ)": 70.5, "r²SCAN-D4": 63.0, "LC-ωPBE-D3(BJ)": 75.7, "CCSD(T)": 77.0, "ωB97M-V in C-PCM": 71.8}, {"member": "Si(NHSiH₃)₂(NH₂)–NH₂", "note": "Associative.", "ωB97M-V": 58.9, "PBE0-D3(BJ)": 60.7, "r²SCAN-D4": 51.2, "LC-ωPBE-D3(BJ)": 69.4, "CCSD(T)": 65.6, "ωB97M-V in C-PCM": 58.4}, {"member": "Si(NHSiH₃)₃–NH₂", "note": "Associative.", "ωB97M-V": 59.9, "PBE0-D3(BJ)": 65.2, "r²SCAN-D4": 51.7, "LC-ωPBE-D3(BJ)": 72.8, "CCSD(T)": 64.8, "ωB97M-V in C-PCM": 63.5}], "agreement": {"margin": 4.0, "all methods": {"on_each_member's_sign": {"agree": 4, "disagree": 0}, "on_each_pair's_order": {"agree": 3, "disagree": 0, "too_close_to_tell": 3}}, "PBE0-D3(BJ) against ωB97M-V": {"on_each_member's_sign": {"agree": 4, "disagree": 0}, "on_each_pair's_order": {"agree": 5, "disagree": 0, "too_close_to_tell": 1}, "mean_difference": 2.18, "mean_absolute_difference_as_percent_of_the_mean_size": 3.3, "mean_absolute_difference_in_changes_between_members_as_percent_of_their_mean_size": 26.8}, "r²SCAN-D4 against ωB97M-V": {"on_each_member's_sign": {"agree": 4, "disagree": 0}, "on_each_pair's_order": {"agree": 5, "disagree": 0, "too_close_to_tell": 1}, "mean_difference": -7.4, "mean_absolute_difference_as_percent_of_the_mean_size": 11.3, "mean_absolute_difference_in_changes_between_members_as_percent_of_their_mean_size": 9.0}, "LC-ωPBE-D3(BJ) against ωB97M-V": {"on_each_member's_sign": {"agree": 4, "disagree": 0}, "on_each_pair's_order": {"agree": 4, "disagree": 0, "too_close_to_tell": 2}, "mean_difference": 8.95, "mean_absolute_difference_as_percent_of_the_mean_size": 13.6, "mean_absolute_difference_in_changes_between_members_as_percent_of_their_mean_size": 45.3}, "CCSD(T) against ωB97M-V": {"on_each_member's_sign": {"agree": 4, "disagree": 0}, "on_each_pair's_order": {"agree": 4, "disagree": 0, "too_close_to_tell": 2}, "mean_difference": 6.22, "mean_absolute_difference_as_percent_of_the_mean_size": 9.5, "mean_absolute_difference_in_changes_between_members_as_percent_of_their_mean_size": 12.8}, "ωB97M-V in C-PCM against ωB97M-V": {"on_each_member's_sign": {"agree": 4, "disagree": 0}, "on_each_pair's_order": {"agree": 5, "disagree": 0, "too_close_to_tell": 1}, "mean_difference": 1.78, "mean_absolute_difference_as_percent_of_the_mean_size": 3.1, "mean_absolute_difference_in_changes_between_members_as_percent_of_their_mean_size": 22.5}}}, {"quantity": "the path's highest free energy above the separate reactants at 25 °C, in kJ/mol", "methods_and_checks": ["Each cluster is a free molecule, whose name gives the bond that breaks after a dash, or as atoms 1 and 2 of its SMILES, and one step's rate isn't a film's etch rate. The functionals' values are def2-TZVPD single points by PySCF 2.15.1, in SMD water unless another continuum is named, on B3LYP-D4's structures, which a learned potential proposed, and with B3LYP-D4's vibrations. Any CCSD(T) is Psi4 1.11's DLPNO, with MP2's correction to the basis limit and ωB97M-V's solvation. The separate reactants are the cluster alone, and the etchant with its waters, each at 1 mol/L but for water, which is pure. Every method's barrier is along the path whose top is the lowest found by ωB97M-V, though it may start from a minimum beside that path, and every method's highest free energy is on that same path, which needn't be the lowest by the other methods. These calculations missed their check against measurements. ωB97M-V's barriers are 13 kJ/mol (17%) off on average for molecules in water, and order 49 of 53 clearly different pairs rightly, but its differences are about as far off as the measured ones are large. Against films' etch rates it's 27 kJ/mol (30%) off for Si, Ge and their compounds, and 44 (54%) too low for metals' oxides. It orders only 24 of 35 clear pairs of films rightly, and wrongly makes nitride faster than silica in dilute HF, and Ge slower than Si in H₂O₂."], "members": [{"member": "Si(NH₂)₃–NH₂", "ωB97M-V": 74.1, "PBE0-D3(BJ)": 75.1, "r²SCAN-D4": 67.3, "LC-ωPBE-D3(BJ)": 80.7, "CCSD(T)": 80.3, "ωB97M-V in C-PCM": 76.2}, {"member": "Si(NHSiH₃)(NH₂)₂–NH₂", "ωB97M-V": 69.9, "PBE0-D3(BJ)": 70.5, "r²SCAN-D4": 63.0, "LC-ωPBE-D3(BJ)": 75.7, "CCSD(T)": 77.0, "ωB97M-V in C-PCM": 71.8}, {"member": "Si(NHSiH₃)₂(NH₂)–NH₂", "ωB97M-V": 58.9, "PBE0-D3(BJ)": 60.7, "r²SCAN-D4": 51.2, "LC-ωPBE-D3(BJ)": 69.4, "CCSD(T)": 65.6, "ωB97M-V in C-PCM": 58.4}, {"member": "Si(NHSiH₃)₃–NH₂", "ωB97M-V": 59.9, "PBE0-D3(BJ)": 65.2, "r²SCAN-D4": 51.7, "LC-ωPBE-D3(BJ)": 72.8, "CCSD(T)": 64.8, "ωB97M-V in C-PCM": 63.5}], "agreement": {"margin": 4.0, "all methods": {"on_each_member's_sign": {"agree": 4, "disagree": 0}, "on_each_pair's_order": {"agree": 3, "disagree": 0, "too_close_to_tell": 3}}, "PBE0-D3(BJ) against ωB97M-V": {"on_each_member's_sign": {"agree": 4, "disagree": 0}, "on_each_pair's_order": {"agree": 5, "disagree": 0, "too_close_to_tell": 1}, "mean_difference": 2.18, "mean_absolute_difference_as_percent_of_the_mean_size": 3.3, "mean_absolute_difference_in_changes_between_members_as_percent_of_their_mean_size": 26.8}, "r²SCAN-D4 against ωB97M-V": {"on_each_member's_sign": {"agree": 4, "disagree": 0}, "on_each_pair's_order": {"agree": 5, "disagree": 0, "too_close_to_tell": 1}, "mean_difference": -7.4, "mean_absolute_difference_as_percent_of_the_mean_size": 11.3, "mean_absolute_difference_in_changes_between_members_as_percent_of_their_mean_size": 9.0}, "LC-ωPBE-D3(BJ) against ωB97M-V": {"on_each_member's_sign": {"agree": 4, "disagree": 0}, "on_each_pair's_order": {"agree": 4, "disagree": 0, "too_close_to_tell": 2}, "mean_difference": 8.95, "mean_absolute_difference_as_percent_of_the_mean_size": 13.6, "mean_absolute_difference_in_changes_between_members_as_percent_of_their_mean_size": 45.3}, "CCSD(T) against ωB97M-V": {"on_each_member's_sign": {"agree": 4, "disagree": 0}, "on_each_pair's_order": {"agree": 4, "disagree": 0, "too_close_to_tell": 2}, "mean_difference": 6.22, "mean_absolute_difference_as_percent_of_the_mean_size": 9.5, "mean_absolute_difference_in_changes_between_members_as_percent_of_their_mean_size": 12.8}, "ωB97M-V in C-PCM against ωB97M-V": {"on_each_member's_sign": {"agree": 4, "disagree": 0}, "on_each_pair's_order": {"agree": 5, "disagree": 0, "too_close_to_tell": 1}, "mean_difference": 1.78, "mean_absolute_difference_as_percent_of_the_mean_size": 3.1, "mean_absolute_difference_in_changes_between_members_as_percent_of_their_mean_size": 22.5}}}]}